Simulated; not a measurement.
{"formula": "Bi6Ti3RuO18", "space_group": "P1", "property": "orbital make-up of the electronic states", "method": {"name": "r²SCAN, with Löwdin's projections of the states", "program": "our DFT code", "known_error": "In our tests on 61 crystals, our DFT code and VASP agreed within 0.05 eV on a centre and 1 point on a share nine times in ten, but another choice of orbitals often changes a share by 10 to 60% of itself, and typically moves a centre by 0.1 eV, or by 0.3 for an early metal's d and 0.7 for a metal's p."}, "notes": ["Our DFT code projects the states on free atoms' orbitals, made orthogonal by Löwdin's method, and our own script averages over energy, so counts and shares are approximate.", "A shell's centre is the mean energy of the middle 80% of its filled states, over all its element's atoms, and its marks are the means around their 10% and 90% points. Its count includes its share of the bonds, so a formally empty shell has one too.", "What a shell has below the lowest energy that is counted, as in the 2s bands of N, O and F, is left out, so its count can be short.", "Energies are from the Fermi level, and states are counted down to −12 eV, or −17 for Bi 6s. A shell may have gaps between its marks, so its centre is a mean and needn't be a level. Weight in a distant band can pull a mark far out, and the centre too.", "Densities of states are of both spins, and are converged to about 5%, except beside narrow peaks and in dips. Those at the Fermi level are averaged over about 0.1 eV, so beside a steep edge they take in its tail.", "The rest of the states lies in shells that aren't named, such as most elements' outer s, or in no orbital, as between the atoms. Most metals' empty p shells aren't projected on, so their neighbours' counts and shares take in part of that weight.", "These states are calculated without spin–orbit coupling, which would split Bi 6p.", "The remaining notes are on the crystal's structure and ground state.", "Without a U, r²SCAN can turn an insulating oxide or halide with moments into a metal.", "The magnetic orders were compared without spin–orbit coupling, which is strong on Ru, and can change which is lowest.", "r²SCAN can give a metal moments that are too large, or that the real one lacks, and can choose the wrong order."], "caution": "The crystal's structure or ground state is in some doubt; see the notes after the results.", "structure": {"cell": {"a": 5.343, "b": 5.392, "c": 12.88, "alpha": 89.89, "beta": 101.98, "gamma": 90.22}, "sites": [["Bi", "1a", 0, 0, 0], ["Bi", "1a", 0.0694, 0.4859, 0.2073], ["Bi", "1a", 0.2818, 0.4958, 0.6076], ["Bi", "1a", 0.4685, 0.5082, 0.0013], ["Bi", "1a", 0.6073, 0.9983, 0.2054], ["Bi", "1a", 0.7747, 0.0061, 0.6096], ["Ti", "1a", 0.1963, 0.0403, 0.4223], ["Ti", "1a", 0.3633, 0.0483, 0.7762], ["Ti", "1a", 0.868, 0.5512, 0.7774], ["Ru", "1a", 0.6903, 0.5562, 0.4262], ["O", "1a", 0.0459, 0.0834, 0.2821], ["O", "1a", 0.0603, 0.2828, 0.7279], ["O", "1a", 0.1221, 0.7813, 0.7272], ["O", "1a", 0.2744, 0.2668, 0.1001], ["O", "1a", 0.2884, 0.7663, 0.0989], ["O", "1a", 0.3452, 0.0927, 0.5829], ["O", "1a", 0.3855, 0.044, 0.9131], ["O", "1a", 0.3937, 0.3728, 0.4111], ["O", "1a", 0.4822, 0.8611, 0.4094], ["O", "1a", 0.5563, 0.3621, 0.7569], ["O", "1a", 0.6572, 0.8622, 0.7578], ["O", "1a", 0.6908, 0.5903, 0.583], ["O", "1a", 0.69, 0.5585, 0.2824], ["O", "1a", 0.7729, 0.2703, 0.0999], ["O", "1a", 0.7873, 0.7678, 0.1009], ["O", "1a", 0.9176, 0.2953, 0.463], ["O", "1a", 0.9903, 0.7827, 0.4567], ["O", "1a", 0.9795, 0.5517, 0.9142]], "relaxed_in": "r²SCAN", "starting_structure": "a guess, made by putting other elements into another crystal's structure, and relaxing or resizing it with learned potentials"}, "values": {"filled_shells": {"Bi 6s": {"electrons_per_atom": 1.8, "centre_eV": -8.52, "lower_mark_eV": -10.4, "upper_mark_eV": -1.4}, "Bi 6p": {"electrons_per_atom": 1.3, "centre_eV": -4.02, "lower_mark_eV": -5.7, "upper_mark_eV": -1.7}, "Ti 3d": {"electrons_per_atom": 2.0, "centre_eV": -3.58, "lower_mark_eV": -5.4, "upper_mark_eV": -1.8}, "Ru 4d": {"electrons_per_atom": 5.4, "centre_eV": -4.8, "lower_mark_eV": -6.5, "upper_mark_eV": -0.6}, "O 2p": {"electrons_per_atom": 4.9, "centre_eV": -3.04, "lower_mark_eV": -5.7, "upper_mark_eV": -1.2}}, "states_at_the_fermi_level_per_eV_per_atom": 0.16, "mean_states_per_eV_per_atom_in_ranges_from_the_fermi_level": {"−1.5 to 0 eV": 0.4, "−0.3 to 0 eV": 0.17, "0 to 0.3 eV": 0.11, "0 to 1.5 eV": 0.096}, "shares_at_the_fermi_level_percent": {"O 2p": 58, "Ru 4d": 30, "Bi 6s": 5, "Ti 3d": 2, "Bi 6p": 2, "the rest": 3}, "states_at_the_fermi_level_per_eV_per_atom_of_its_element": {"Bi 6s": 0.037, "Bi 6p": 0.014, "Ti 3d": 0.032, "Ru 4d": 1.36, "O 2p": 0.15}}, "ground_state": {"method": "r²SCAN", "program": "our DFT code", "energy_above_hull_meV_per_atom": 6, "magnetic_order": "ferromagnetic", "kind_of_order_is_decided_in_this_method": false}, "notes_on_the_results": {"notes": ["Within 1.5 eV of the Fermi level the density of states, per eV and atom and averaged over about 0.1 eV, is highest (0.85) at the lower end of that range. Within 1.5 eV of the Fermi level it is lowest (0.006) at +0.50 eV.", "The remaining notes are on the crystal's structure and ground state.", "The magnetic order is undecided, since the lowest states are too close to rank with confidence.", "The ground state's Fermi level lies about 1.4 eV below a gap of about 1.0 eV, with 4 holes between them for every 28 atoms."]}, "run_times": {"this_property": ["Our DFT code, r²SCAN single point with density of states (28 atoms, 147 k-points, 936-point k-mesh for the density of states, spin-polarised): 16 min on 16 vCPUs (AMD EPYC)."]}}